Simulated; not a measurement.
{"formula": "La6Au2Al", "space_group": "Immm", "property": "Bader charges", "method": {"name": "r²SCAN, with Bader's analysis of the density", "program": "our DFT code", "known_error": "In our tests on over 100 crystals, our DFT code's and VASP's mean charges of an element differed by 0.01 e in the median, and by about 0.3 e at most, in perchlorates, where our DFT code's match a calculation with all the electrons."}, "notes": ["Sites are numbered by element in the order of the structure's list, and are given only where an element's atoms differ by 0.05 e or more.", "A Bader charge is not an oxidation state: in a salt it's usually smaller, and in an alloy it also counts how the atoms share the space.", "Our own script averages the atoms' charges, and gives any maximum of the density on a bond between two like atoms of a non-metal or metalloid to those atoms.", "Electrons between the atoms, as in an electride, count as an atom's unless the density has a maximum there.", "The values leave out spin–orbit coupling."], "caution": "The crystal's structure or ground state is in some doubt; see the notes after the results.", "values": {"mean_charges_e": {"La": 0.89, "Au": -1.79, "Al": -1.73}, "charges_of_unlike_sites_e": {"La1": 0.99, "La2": 0.69, "La3": 0.98, "Au1": -1.76, "Au2": -1.83, "Al1": -1.5, "Al2": -1.95}, "mean_basin_volumes_Å3": {"La": 30.3, "Au": 32.8, "Al": 38.7}}, "structure": {"cell": {"a": 10.574, "b": 10.026, "c": 10.788}, "sites": [["La", "8l", 0, 0.2004, 0.1574], ["La", "8m", 0.3135, 0, 0.2499], ["La", "8n", 0.3347, 0.2803, 0], ["Au", "4e", 0.1846, 0, 0], ["Au", "4i", 0, 0, 0.3623], ["Al", "2b", 0, 0.5, 0.5], ["Al", "2d", 0.5, 0, 0.5]], "relaxed_in": "r²SCAN", "starting_structure": "a guess, made by putting other elements into a known structure and scaling its cell"}, "ground_state": {"method": "r²SCAN", "program": "our DFT code", "energy_above_hull_meV_per_atom": 66, "magnetic_order": "none"}, "notes_on_the_results": {"notes": ["The remaining notes are on the crystal's structure and ground state.", "The crystal's relaxation moved far from the starting structure."]}, "run_times": {"this_property": ["Our DFT code, r²SCAN single point with Bader charges (18 atoms, 192 k-points): 15 s on 16 vCPUs (AMD EPYC)."]}}